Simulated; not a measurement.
{"formula": "RbSnH3", "space_group": "Pnma", "property": "orbital make-up of the electronic states", "method": {"name": "r²SCAN, with Löwdin's projections of the states", "program": "our DFT code", "known_error": "In our tests on 61 crystals, our DFT code and VASP agreed within 0.05 eV on a centre and 1 point on a share nine times in ten, but another choice of orbitals often changes a share by 10 to 60% of itself, and typically moves a centre by 0.1 eV, or by 0.3 for an early metal's d and 0.7 for a metal's p."}, "notes": ["Our DFT code projects the states on free atoms' orbitals, made orthogonal by Löwdin's method, and our own script averages over energy, so counts and shares are approximate.", "A shell's centre is the mean energy of the middle 80% of its filled states, over all its element's atoms, and its marks are the means around their 10% and 90% points. Its count includes its share of the bonds, so a formally empty shell has one too.", "Energies are from the valence-band top, and states are counted down to −12 eV, or −17 for Rb 4p, Sn 5s and Sn 5p. A shell may have gaps between its marks, so its centre is a mean and needn't be a level. Weight in a distant band can pull a mark far out, and the centre too.", "The shares of the highest filled and the lowest empty state are means over any states that are degenerate with them. Those within 0.3 eV can differ, since a flatter band nearby can outweigh that state.", "The rest of the states lies in shells that aren't named, such as most elements' outer s, or in no orbital, as between the atoms. Most metals' empty p shells aren't projected on, so their neighbours' counts and shares take in part of that weight.", "These states are calculated without spin–orbit coupling, which would split Rb 4p and Sn 5p.", "The remaining notes are on the crystal's structure and ground state.", "The gap in r²SCAN is typically 20 to 30% too narrow, by our tests."], "values": {"filled_shells": {"Rb 4p": {"electrons_per_atom": 6.0, "centre_eV": -10.83, "lower_mark_eV": -10.9, "upper_mark_eV": -10.8}, "Sn 5s": {"electrons_per_atom": 1.5, "centre_eV": -5.76, "lower_mark_eV": -7.7, "upper_mark_eV": -0.3}, "Sn 5p": {"electrons_per_atom": 2.6, "centre_eV": -1.92, "lower_mark_eV": -3.6, "upper_mark_eV": -0.3}, "H 1s": {"electrons_per_atom": 1.2, "centre_eV": -3.3, "lower_mark_eV": -7.4, "upper_mark_eV": -1.2}}, "shares_within_0.3_eV_of_the_valence_band_top_percent": {"Sn 5p": 49, "Sn 5s": 27, "H 1s": 18, "the rest": 5}, "shares_within_0.3_eV_of_the_conduction_band_bottom_percent": {"Sn 5p": 49, "H 1s": 28, "Sn 5s": 1, "the rest": 21}, "shares_of_the_highest_filled_state_percent": {"Sn 5p": 52, "Sn 5s": 30, "H 1s": 13, "the rest": 4}, "shares_of_the_lowest_empty_state_percent": {"Sn 5p": 51, "H 1s": 32, "the rest": 17}}, "structure": {"cell": {"a": 9.545, "b": 5.834, "c": 7.554}, "sites": [["Rb", "4c", 0.1819, 0.25, 0.1441], ["Sn", "4c", 0.0497, 0.25, 0.6451], ["H", "4c", 0.3662, 0.25, 0.8019], ["H", "8d", 0.0824, 0.0291, 0.8077]], "relaxed_in": "r²SCAN", "starting_structure": "a guess, made by putting other elements into a known structure and scaling its cell"}, "ground_state": {"method": "r²SCAN", "program": "our DFT code", "energy_above_hull_meV_per_atom": 23, "magnetic_order": "none"}, "notes_on_the_results": {"notes": ["The highest energy at which Rb 4p holds most of the states is −10.74 eV, and the next band begins 2.75 eV above that."]}, "run_times": {"this_property": ["Our DFT code, r²SCAN single point with density of states (20 atoms, 60 k-points, 480-point k-mesh for the density of states): 35 s on 16 vCPUs (Intel Xeon)."]}}